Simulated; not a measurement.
{"property": "how strain changes a point defect's energies", "host": "zinc-blende AlAs", "formula": "AlAs", "defect": "Be on a site of Al", "symbol": "Be_Al", "method": "Plane-wave PAW DFT, in a supercell of 256 sites with one k-point away from Γ, Gaussian smearing of 0.01 eV and no symmetry, at 0 K and without vibrations, dispersion or spin–orbit coupling. Each charge starts from its own lowest site, structure and spin, which a search of many sites, rebonded shapes and random moves had found in r²SCAN and HSE06, without strain and with an older build. HSE06 relaxed the atoms to 0.005 eV/Å without strain, and to 0.01 at each strain of the series. DD-r²SCAN and r²SCAN each moved the atoms again, without strain. Each method has its own lattice and elastic constants, and its cutoff's middle is 390 eV in HSE06, 450 eV in DD-r²SCAN and 450 eV in r²SCAN. DD-r²SCAN is a dielectric-dependent global hybrid on r²SCAN, whose 12.1% of exact exchange is the inverse of r²SCAN's optical permittivity. G₀W₀ gives only the slope of the host's gap, on r²SCAN's orbitals and lattice and among 6×6×6 k-points. Each relaxed cell was searched for lower electronic states. A strained one starts from the unstrained structure and magnetic order, so another form may come lower under strain. Dipoles come from the stress less the perfect supercell's, averaged over the defect's own symmetry. Charged formation energies have Kumagai and Oba's correction, with r²SCAN's static permittivity and its slope in the strain. Their dipoles take the band edge's own slope, in place of the program's estimated offset.", "known_error": "Against measurements, and as a share of their mean size, HSE06 missed the volumes of 12 dopants in Si, Ge, GaAs and diamond by 20% on average, the pressure shifts of 16 levels in Si, Ge, GaAs and InP by 19%, and the traceless dipoles of 6 defects in Si and diamond by 26%, with every clear sign right. Most of those levels' shifts are largely the band's own. No other host was checked, and so no oxide or nitride.", "definitions": "Strain and stress are positive in tension. The conventional cell's a lies along x and its b in the plane of x and y, and tensors are listed as xx, yy, zz, yz, xz and xy. The elastic dipole is minus the formation energy's slope in the strain, with the atoms' chemical potentials fixed. The relaxation volume is that energy's slope in the pressure, where 1 Å³ is 6.24 meV/GPa. It's the crystal's change of volume at a fixed number of sites. An atom's listed neighbours are only its nearest, and may leave out bonds that are over about a tenth longer. A charged defect's values depend on where its electrons go, and have the Fermi level tied to the valence band's top unless they name the conduction band. Where a strain splits either edge, dipoles and slopes take its mean, while the series takes the highest valence state and the lowest conduction one. Under biaxial strain the crystal is a film on the named plane with a free face, and under uniaxial stress a bar along the named direction with free sides, both by linear elasticity.", "notes": [], "host_crystal": {"space_group": "F-43m", "a_b_c_Å": {"HSE06": [5.683, 5.683, 5.683], "DD-r²SCAN": [5.668, 5.668, 5.668], "r²SCAN": [5.679, 5.679, 5.679]}, "volume_per_atom_Å3": {"HSE06": 22.94, "DD-r²SCAN": 22.76, "r²SCAN": 22.89}, "bulk_modulus_GPa": {"HSE06": 76, "DD-r²SCAN": 78, "r²SCAN": 76}, "elastic_constants_in_HSE06_GPa": {"C11": 116, "C12": 55, "C44": 57}, "band_gap_eV": {"HSE06": 2.09, "DD-r²SCAN": 2.34, "r²SCAN": 1.81}, "gap_under_pressure_meV_per_GPa": {"HSE06": -21.4, "DD-r²SCAN": -18.2, "r²SCAN": -19.6, "G₀W₀": -13.2}, "dipole_to_add_per_unit_charge_for_the_conduction_band_in_HSE06_eV": [-1.6, -1.6, -1.6, 0.0, 0.0, 0.0]}, "states": [{"charge": -1, "net_spin_μB": 0, "structure_in_HSE06": {"point_group_within_0.04_Å": "-43m", "in_words": "One Be has 4 As at 2.30 Å, and lies on a site of Al, which in the perfect crystal has 4 neighbours at a mean 2.46 Å.", "nearest_atoms_Å": ["Be 0.00 0.00 0.00", "As -1.33 -1.33 -1.33", "As 1.33 1.33 -1.33", "As 1.33 -1.33 1.33", "As -1.33 1.33 1.33"]}, "Bader_charges_and_volumes_in_HSE06": "Be +1.55 e and 2.9 Å³; the perfect host's Al +2.07 e and 7.4 Å³; the perfect host's As -2.07 e and 38.5 Å³", "elastic_dipole_eV": {"HSE06": [-5.3, -5.3, -5.3, 0.0, 0.0, 0.0], "DD-r²SCAN": [-5.1, -5.1, -5.1, 0.0, 0.0, 0.0], "r²SCAN": [-5.0, -5.0, -5.0, 0.0, 0.0, 0.0]}, "relaxation_volume_Å3": {"HSE06": -11.1, "DD-r²SCAN": -10.4, "r²SCAN": -10.7}, "relaxation_volume_with_the_Fermi_level_at_the_conduction_band_Å3": {"HSE06": -7.7, "DD-r²SCAN": -7.5, "r²SCAN": -7.5}, "slopes_of_the_formation_energy": {"meV_per_%_of_biaxial_strain": {"(0 0 1)": {"HSE06": 55, "DD-r²SCAN": 53, "r²SCAN": 53}}, "meV_per_%_of_strain_under_uniaxial_stress": {"[1 1 0]": {"HSE06": 27, "DD-r²SCAN": 26, "r²SCAN": 26}}}}], "agreement_of_the_methods": "Each of the defect's volumes and slopes has 3 methods. Of the 4 that aren't close to zero, they agree on every sign, and their range is a median 4% of the largest size.", "series_in_HSE06": {"hydrostatic_pressure": {"volume_change_%": [-1.5, 0.0, 1.5], "pressure_GPa": [1.17, 0.0, -1.1], "band_gap_eV": [2.066, 2.091, 2.114], "charge_-1": {"change_in_formation_energy_meV": [-82, 0, 76], "mean_distance_from_Be_to_its_4_nearest_As_Å": [2.286, 2.302, 2.317]}}, "biaxial_strain_on_(0 0 1)": {"strain_%": [-2.0, -1.0, 0.0, 1.0, 2.0], "stress_GPa": [-2.53, -1.23, 0.0, 1.15, 2.24], "volume_change_per_unit_strain": 1.05, "band_gap_eV": [1.918, 2.006, 2.091, 1.98, 1.877], "rise_of_the_valence_top_beyond_its_mean_slope_meV": [76, 36, 0, 65, 129], "what_spin–orbit_coupling_would_add_to_that_rise_meV": [1, 0, 0, -27, -43], "charge_-1": {"change_in_formation_energy_meV": [-189, -91, 0, -11, -21], "mean_distance_from_Be_to_its_4_nearest_As_Å": [2.28, 2.291, 2.302, 2.313, 2.324]}}, "uniaxial_stress_along_[1 1 0]": {"strain_%": [-1.0, 0.0, 1.0], "stress_GPa": [-1.19, 0.0, 1.14], "volume_change_per_unit_strain": 0.51, "band_gap_eV": [2.005, 2.091, 2.03], "rise_of_the_valence_top_beyond_its_mean_slope_meV": [62, 0, 31], "what_spin–orbit_coupling_would_add_to_that_rise_meV": [-25, 0, -3], "charge_-1": {"change_in_formation_energy_meV": [-89, 0, -5], "mean_distance_from_Be_to_its_4_nearest_As_Å": [2.296, 2.302, 2.307]}}}, "run_times": ["HSE06 relaxation and search for lower states of the perfect supercell, in the DFT code (256 atoms): 62 s on one H200.", "HSE06 relaxation and search for lower states, in the DFT code (256 atoms): 71 s on one H100.", "HSE06 relaxations and searches for lower states under strain of the perfect supercell, in the DFT code, 2 runs (256 atoms): 112 to 215 s each on one H200.", "HSE06 relaxations and searches for lower states under strain of the perfect supercell, in the DFT code (256 atoms): 128 s on one H100.", "HSE06 relaxations and searches for lower states under strain, in the DFT code (256 atoms): 480 s on one H100.", "DD-r²SCAN relaxation and search for lower states of the perfect supercell, in the DFT code (256 atoms): 93 s on one H100.", "DD-r²SCAN relaxation and search for lower states, in the DFT code (256 atoms): 100 s on one H100.", "r²SCAN relaxation and search for lower states of the perfect supercell, in the DFT code (256 atoms): 180 s on 32 vCPUs (AMD EPYC).", "r²SCAN relaxation and search for lower states, in the DFT code (256 atoms): 375 s on 32 vCPUs (AMD EPYC 9755)."]}